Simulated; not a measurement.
{"formula": "Ra2InO3F", "space_group": "P4/nmm", "property": "orbital make-up of the electronic states", "method": {"name": "r²SCAN, with Löwdin's projections of the states", "program": "our DFT code", "known_error": "In our tests on 61 crystals, our DFT code and VASP agreed within 0.05 eV on a centre and 1 point on a share nine times in ten, but another choice of orbitals often changes a share by 10 to 60% of itself, and typically moves a centre by 0.1 eV, or by 0.3 for an early metal's d and 0.7 for a metal's p."}, "notes": ["Our DFT code projects the states on free atoms' orbitals, made orthogonal by Löwdin's method, and our own script averages over energy, so counts and shares are approximate.", "A shell's centre is the mean energy of the middle 80% of its filled states, over all its element's atoms, and its marks are the means around their 10% and 90% points. Its count includes its share of the bonds, so a formally empty shell has one too.", "What a shell has below the lowest energy that is counted, as in the 2s bands of N, O and F, is left out, so its count can be short.", "Energies are from the valence-band top, and states are counted down to −12 eV, or −17 for In 5s. A shell may have gaps between its marks, so its centre is a mean and needn't be a level. Weight in a distant band can pull a mark far out, and the centre too.", "The shares of the highest filled and the lowest empty state are means over any states that are degenerate with them. Those within 0.3 eV can differ, since a flatter band nearby can outweigh that state.", "The empty d shell of Ra is projected on for the shares, and not for the counts.", "The d shell of Ra is wide enough to take in part of the neighbours' states, so its weight in the filled states can be too high.", "These states are calculated without spin–orbit coupling, which would split In 5p.", "The remaining notes are on the crystal's structure and ground state.", "Nearly all the compounds of Ra from which the hull is built are copies of like elements' compounds, so a missing competing phase is likelier than usual.", "The gap of an oxide of Zn, Cd, In or tetravalent Sn in r²SCAN is often half the real one."], "caution": "Some of these results are doubtful; see the notes after them.", "structure": {"origin_choice": 2, "cell": {"a": 4.224, "c": 14.413}, "sites": [["Ra", "2c", 0.25, 0.25, 0.1024], ["Ra", "2c", 0.25, 0.25, 0.3804], ["In", "2c", 0.25, 0.25, 0.7674], ["O", "2c", 0.25, 0.25, 0.9141], ["O", "4f", 0.75, 0.25, 0.2571], ["F", "2c", 0.25, 0.25, 0.5782]], "relaxed_in": "r²SCAN", "starting_structure": "a guess, made by putting other elements into another crystal's structure, with its cell estimated from like compounds, by learned potentials and a fit to DFT's volumes"}, "values": {"filled_shells": {"In 5s": {"electrons_per_atom": 0.6, "centre_eV": -4.96, "lower_mark_eV": -9.7, "upper_mark_eV": -3.2}, "In 5p": {"electrons_per_atom": 0.8, "centre_eV": -3.04, "lower_mark_eV": -7.7, "upper_mark_eV": -1.3}, "O 2p": {"electrons_per_atom": 5.2, "centre_eV": -1.4, "lower_mark_eV": -3.8, "upper_mark_eV": -0.6}, "F 2p": {"electrons_per_atom": 5.8, "centre_eV": -3.88, "lower_mark_eV": -4.4, "upper_mark_eV": -3.6}}, "shares_within_0.3_eV_of_the_valence_band_top_percent": {"O 2p": 92, "Ra 6d": 1, "the rest": 6}, "shares_within_0.3_eV_of_the_conduction_band_bottom_percent": {"In 5s": 28, "O 2p": 8, "In 5p": 3, "F 2p": 2, "Ra 6d": 2, "the rest": 57}, "shares_of_the_highest_filled_state_percent": {"O 2p": 93, "the rest": 7}, "shares_of_the_lowest_empty_state_percent": {"In 5s": 26, "O 2p": 6, "In 5p": 3, "F 2p": 1, "the rest": 64}}, "ground_state": {"method": "r²SCAN", "program": "our DFT code", "energy_above_hull_meV_per_atom": 0, "magnetic_order": "none"}, "notes_on_the_results": {"notes": ["The rest of the states lies in shells that aren't named, such as most elements' outer s, or in no orbital, as between the atoms. At the conduction-band bottom it is so large that the named shells are a poor description. Most metals' empty p shells aren't projected on, so their neighbours' counts and shares take in part of that weight."]}, "run_times": {"this_property": ["Our DFT code, r²SCAN single point with density of states, 2 runs (14 atoms, 108 k-points, 676-point k-mesh for the density of states): 19 to 26 s each on 16 vCPUs (Intel Xeon).", "Of these, the runs added for the analysis of the shells (methods run: r²SCAN) used 6.9 vCPU-minutes.", "Of these, the runs added for the analysis of the band edges (methods run: r²SCAN) used 5.1 vCPU-minutes.", "A calculation may also rest on runs that weren't added for it."]}}